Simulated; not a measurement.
{"property": "nucleation of a metal on a surface: a small cluster, flat against heaped", "metal": "Bi", "atoms": 3, "substrate": "bare θ-TaN(0001), ending in Ta", "series": ["Bi clusters on bare θ-TaN(0001), ending in Ta, by the number of atoms", "Clusters of 3 atoms on bare θ-TaN(0001), ending in Ta, by the metal", "Clusters of 3 Bi atoms, by the substrate"], "slab": "The slab was cut from the bulk crystal, with 7 atomic layers, and Ta outermost on both sides. The lowest 3 are held at the bulk's places. Its cell has 84 atoms. θ-TaN has the structure of WC, and isn't the usual hexagonal phase, ε. Barrier films are mostly cubic or amorphous.", "method": "Plane-wave PAW DFT, with a dipole correction, a 3×3 k-mesh and 0.15 eV of Gaussian smearing, from which the energies are extrapolated to none. PBEsol (cutoff 510 eV) chose the structures. r²SCAN+rVV10 (510 eV) and RPBE (510 eV) relaxed those again wherever they give a value, with no wider search. All are on r²SCAN+rVV10's lattice. In the DFT code each final energy had a search for lower electronic states with collinear spins, which doesn't try every magnetic order. There is no spin–orbit, zero-point or thermal term, and no vibrations were calculated. The free atom is in each method's lowest state, which needn't be the real atom's.", "search": "The learned potentials PET-MAD-S v1.6.0 and PET-OMat-S v1.0.0 (with D3) and a third one relaxed 370 random, grown and altered starts, and any that split or came within 4.3 Å of its periodic image was dropped. PBEsol at 450 eV on a 2×2 k-mesh shifted off Γ began to relax 9 of their low structures, and went on with 4, of which 2 had the full settings. A potential also chose some of the relaxations' steps, but every structure here ends on DFT's own forces (at most 0.06 eV/Å, or 0.08 in the other relaxed methods).", "definitions": "A cluster is heaped if an atom sits on top of others, or stands over 1.2 Å above one and clearly further from the slab, so an upright one counts. Any other is called flat, and can be tilted, puckered or even three-dimensional. Either may be a saddle. One under which a bond of the slab has parted counts apart, as reacted. Reactions, alloying and defects weren't searched for. But for their difference, the energies are of the lower of flat and heaped, and a positive binding is a gain.", "known_errors": "This method missed our own marks against measurements. In r²SCAN+rVV10, dimers' binding on metals had a median error of 47% (0.09 eV; always guessing the measured median gives 34%), too strong in 6 of 14, with the right sign in 10 of 11 changes over 0.1 eV. Lone atoms' binding, nearly all on metals, had a median error of 26% (0.53 eV; always guessing the measured median gives 15%), too strong in 21 of 26, with the right sign in 48 of 62 changes over 0.1 eV. Whether the flat cluster of six is the lower gave the observed wetting in 50 of 59 pairs, and wrongly said 'wets' in 9 and 'does not wet' in 0, while guessing that metals alone are wetted gets 50. No nitride, silica or passivated face was among these. A search of twice the effort from another seed, on 25 random pairs of this sort, ended over 0.1 eV lower for 8 of 129 structures and as much higher for 1 (by at most 1.2 eV, or 11% of that one's binding against free atoms). It found 6 forms that the first hadn't, and missed 3. With a denser mesh (and a metal one layer thicker) or a wider sheet, the binding per atom of 12 clusters of four against free atoms moved by at most 0.09 eV (2%). Heaped less flat moved by at most 0.11 eV (10% of its mean size), but for one case whose new search missed the lowest heap, by 2.0 eV.", "doubts": ["Some of these results are doubtful; see the notes after them."], "energies_eV": {"binding per atom, against lone adatoms": {"PBEsol": -0.09, "r²SCAN+rVV10": -0.06, "RPBE": -0.13}, "binding of the last atom, against a lone adatom": {"PBEsol": 0.09, "r²SCAN+rVV10": 0.14, "RPBE": 0.01}, "binding per atom, against free atoms": {"PBEsol": 4.87, "r²SCAN+rVV10": 4.62, "RPBE": 3.93}}, "agreement_on_the_sign": {"binding per atom, against lone adatoms": "all 3 methods agree"}, "forms_not_found": {"heaped": "The potentials' search gave no heaped structure, so DFT tried none."}, "structures_in_PBEsol": {"surface_cell_ang": [[10.15, 0.0], [-5.07, 8.79]], "flat": {"shape": "planar", "raised_atoms": 0, "distances_between_neighbours_ang": [3.38, 3.38], "each_atom's_nearest_in_the_slab_ang": ["Ta 2.87, Ta 2.88, Ta 3.07", "Ta 2.87, Ta 2.87, Ta 3.08", "Ta 2.87, Ta 3.00, Ta 3.00"], "heights_over_the_clean_slab's_highest_atom_but_H_ang": [2.37, 2.37, 2.43], "largest_move_of_a_slab_atom_but_H_ang": 0.06, "bader_charge_e": -0.88, "atoms'_Hirshfeld_moments_muB": [0.0, 0.0, 0.0], "moment_of_the_cell_muB": 0.0, "work_function_eV": 4.47, "binding_within_the_cluster_lifted_off_and_frozen_eV": 2.95, "binding_of_that_frozen_cluster_to_the_slab_eV": 11.65, "distance_to_its_periodic_image_ang": 6.1, "atoms_from_its_middle_ang": ["Bi 0.67 2.70 -0.02", "Bi 0.68 -2.70 -0.02", "Bi -1.35 0.00 0.04"], "nearest_slab_atoms_ang": ["Ta -2.85 0.00 -2.40", "Ta -0.32 -1.42 -2.39", "Ta -0.32 1.42 -2.39", "Ta 2.30 -2.92 -2.38", "Ta 2.30 2.91 -2.38", "Ta -0.29 4.42 -2.38", "Ta -0.29 -4.42 -2.38"]}}, "lone_adatom": {"binding_against_the_free_atom_eV": {"PBEsol": 4.96, "r²SCAN+rVV10": 4.68, "RPBE": 4.06}, "in_PBEsol": {"each_atom's_nearest_in_the_slab_ang": ["Ta 2.89, Ta 2.90, Ta 2.91"], "heights_over_the_clean_slab's_highest_atom_but_H_ang": [2.32], "largest_move_of_a_slab_atom_but_H_ang": 0.06, "bader_charge_e": -0.37, "atoms'_Hirshfeld_moments_muB": [0.0], "moment_of_the_cell_muB": 0.0, "work_function_eV": 4.9}}, "free_atom's_unpaired_electrons": {"PBEsol": 3.0, "r²SCAN+rVV10": 3.0, "RPBE": 3.0}, "clean_slab_in_PBEsol": {"work_function_eV": 5.13}, "other_runs": "Those of the lone adatom, the clean slab and the other references are in this pair's record of two atoms, and each smaller cluster's in its own.", "notes_on_the_results": {"doubts": ["The program questioned the state or energy of the flat cluster of 2 in r²SCAN+rVV10 (unconfirmed_state), the heaped cluster of 2 in r²SCAN+rVV10 (unconfirmed_state), the flat cluster in r²SCAN+rVV10 (unconfirmed_state) and the clean slab in r²SCAN+rVV10 (lower_energy_magnetic_state, unconfirmed_state).", "The clean slab is magnetic in r²SCAN+rVV10, which may be an artefact, and the energies there include whatever of that magnetism the metal quenches."]}, "run_times": ["relaxations with a learned potential, and not DFT, 3 runs (87 atoms): 1 to 17 s each on one shared H100.", "search for a cluster's structures on the learned potential PET-MAD-S v1.6.0 (87 atoms): 670 s on 8 vCPUs (Intel Xeon).", "search for a cluster's structures on the learned potential PET-OMat-S v1.0.0 (87 atoms): 383 s on 8 vCPUs (Intel Xeon).", "PBEsol points of a first look at a cluster, in the DFT code, 4 runs (87 atoms): 81 to 284 s each on 8 vCPUs (AMD EPYC, AMD EPYC 9755, Intel Xeon).", "PBEsol points of a first look at a cluster (first steps chosen on PET-MAD-S v1.6.0, corrected to them), in the DFT code, 2 runs (87 atoms): 90 to 300 s each on 8 vCPUs (AMD EPYC, Intel Xeon).", "PBEsol points of a first look at a cluster (first steps chosen on PET-OMat-S v1.0.0, corrected to them), in the DFT code, 3 runs (87 atoms): 102 to 202 s each on 8 vCPUs (AMD EPYC, Intel Xeon).", "PBEsol points that relax a cluster (first steps chosen on PET-MAD-S v1.6.0, corrected to them), in the DFT code (87 atoms): 100 s on 8 vCPUs (AMD EPYC).", "PBEsol points that relax a cluster, in the DFT code (87 atoms): 220 s on 8 vCPUs (Intel Xeon).", "PBEsol points that relax a cluster, with the search for lower states (first steps chosen on PET-OMat-S v1.0.0, corrected to them), in the DFT code (87 atoms): 537 s on 16 vCPUs (AMD EPYC).", "PBEsol points that relax a cluster, with the search for lower states, in the DFT code (87 atoms): 598 s on 16 vCPUs (AMD EPYC).", "r²SCAN+rVV10 points that relax a cluster, with the search for lower states, in the DFT code (87 atoms): 3,886 s on 16 vCPUs (Intel Xeon).", "RPBE points that relax a cluster, with the search for lower states, in the DFT code (87 atoms): 1,008 s on 16 vCPUs (Intel Xeon).", "PBEsol single points of a cluster lifted off its slab, with the search for lower states, in the DFT code (3 atoms): 54 s on 8 vCPUs (AMD EPYC 9755)."]}